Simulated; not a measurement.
{"material": "Pnma IrSi(011) on R3m InSe(0001)", "family": "metals on semiconductors and insulators", "design": {"substrate": "InSe R3m", "film": "IrSi", "fit": 1}, "method": "One abrupt interface between two stoichiometric slabs in vacuum, at 0 K, with the film strained to the substrate. Indices are on the axes of each space group's standard setting. Each crystal was relaxed beforehand in r²SCAN+rVV10 in VASP. The learned potential PET-MAD ranked its faces and endings, and with D3 chose the arrangement, and but for magnetic metals and some other magnets set the film's thinning and inner displacements and each slab's far face, which DFT holds as they are. r²SCAN+rVV10 in our DFT code (PAW, 480 eV, dipole correction) relaxed up to 6 Å on each side of the interface, and the same atoms of each slab alone, for up to three pairs of endings. The values are those of the pair with the highest work of separation less the cost of its two cuts, which is the potential's less what the bare slabs gain in DFT. Band edges are those of the unstrained bulk crystals in HSE06, plus any spin–orbit shift from r²SCAN in VASP, lined up by the atoms' potentials in each slab's middle, and followed to the interface along any field there.", "check_against_measurements": {"summary": "The barriers were compared with published measurements on 249 pairs, whatever face was measured and with a pair's two barriers related by its measured gap, and were 0.45 eV off for electrons and 0.53 for holes (root mean square), with the largest misses on wide gaps. Their differences between two substrates under one metal beat predicting none, though for electrons only narrowly without the gaps of over 5 eV, but those between two metals on one substrate didn't: they were 0.44 eV off against 0.38, though 70% of those measured at 0.2 eV or more had the right sign. The works were compared with those of 62 pairs, mostly from liquid drops on ceramics or glass and then raised by 28% (the median by which the solid metals' calculated surface energies exceed their liquids' measured surface tensions), and were 0.76 J/m² too high on average, most of all on nitrides, SiC and diamond, and their differences were worse than predicting none (1.04 against 0.54 J/m²). The dipole is unchecked. Where two metals' barriers were calculated to differ by 0.65 eV or more, the measured difference was typically a third of that, so a ranking of metals is the calculation's, and may not hold in real contacts. The 25 electron barriers that were calculated at 0.6 eV or less, with 1.5 eV or more for holes, were 0.5 eV too low on average. About a fifth of the library was added after this comparison: most of its magnets, ordered alloys and semimetals, every crystal of over 24 atoms, and those with Pr, Nd or a noble gas. Eleven electron barriers with those metals, seven of them Cr's, were then 0.77 eV off, or 0.43 without Cr on BN, which was 2.2 eV too low. Three more were stopped unfinished.", "properties": {"electron barrier": {"bar": "missed, with an error in a change of substrate of 0.63 eV, against a bar of 0.40 and 1.31 for predicting no change", "least_change_taken_as_resolved": "0.65 eV"}, "hole barrier": {"bar": "missed, with an error in a change of substrate of 0.80 eV, against a bar of 0.40 and 1.71 for predicting no change", "least_change_taken_as_resolved": "0.8 eV"}}, "failed": {"a barrier's change between two metals on one substrate": "an error of 0.44 eV, against a bar of 0.40 and 0.38 for predicting no change", "work of separation": "an error in a change of 1.04 J/m², against a bar of 0.45 and 0.54 for predicting no change"}}, "known_limit": "Against measurements of liquid metals on crystals with a gap, this method's works of separation did worse than predicting no change. They are those of ideal, clean faces, and can be many times the measured ones, above all on diamond, SiC and nitrides. Our DFT code often warns that a k-mesh, which is shifted off Γ, lacks the crystal's symmetry. For 107 bulk crystals with that warning, the HSE06 gaps were within 0.1 eV of VASP's. Its effect on the slabs is untested.", "warnings": ["Nothing tests how far the two crystals would react in time, or whether this interface could be grown. Other faces, endings or oxygen contents can give very different values."], "caution": "Some of these results are doubtful; see the notes after them.", "substrate": {"formula": "InSe", "space_group": "R3m", "lattice_lengths_A": [4.022, 4.022, 25.297], "face": "(0001)", "cells_in_the_ending": 1, "outer_planes_before_relaxing": "Se, In at 1.3 Å", "on_the_relaxed_bare_face": "each element's outermost atom lies at a depth of 0.0 Å for Se and 1.3 Å for In", "hse06_gap_eV": 1.12, "r2scan_rvv10_gap_without_spin_orbit_coupling_eV": 0.8, "spin_orbit_coupling_included": true, "bare_ionisation_energy_eV": 5.68, "bare_electron_affinity_eV": 4.55}, "film": {"formula": "IrSi", "space_group": "Pnma", "lattice_lengths_A": [5.529, 3.248, 6.244], "face": "(011)", "cells_in_the_ending": 1, "outer_planes_before_relaxing": "Si₂, Ir₄ at 0.9 Å, Si₂ at 1.8 Å, Si₂ at 2.9 Å", "on_the_relaxed_bare_face": "each element's outermost atom lies at a depth of 0.0 Å for Si and 0.6 Å for Ir", "note": "The lattice lengths are the unstrained crystal's, and the bare levels the strained film's.", "bare_work_function_eV": 4.84}, "fit": "3 cells of IrSi(011) on 8 of InSe(0001), with [01-1] along [10-10], in 112.1 Å² and 192 atoms; the film is strained by −1.0% and −3.0% in the plane and +3.0% along its normal", "values": {"electron_barrier_eV": -0.2, "hole_barrier_eV": 1.32, "work_of_separation_J_per_m2": 0.47, "shortest_distance_across_A": 2.58, "interface_dipole_eV": 0.48}, "standard_errors": {"electron_barrier_eV": 0.2, "hole_barrier_eV": 0.2, "interface_dipole_eV": 0.2}, "definitions": {"electron_barrier_eV": "The substrate's conduction edge less the Fermi level.", "hole_barrier_eV": "The Fermi level less the substrate's valence edge.", "work_of_separation_J_per_m2": "The energy to part the interface into two relaxed slabs, with the film still strained.", "shortest_distance_across_A": "The shortest distance between an atom of the substrate and one of the film.", "interface_dipole_eV": "How far joining raises the film's levels against the substrate's, from where a common vacuum level puts them.", "standard_errors": "Rough allowances for tied endings, a field in a slab, charge in r²SCAN's bands or a semimetal's gap on the k-mesh. They aren't statistical, and leave out the method's own error."}, "search": ["the learned potential PET-MAD, with D3's dispersion, relaxed 32 placings, and has a work of separation of 0.60 J/m² for this one", "InSe ends, before relaxing and in one cell of its face, in Se, In at 1.3 Å", "IrSi ends, before relaxing and in one cell of its face, in Si₂, Ir₄ at 0.9 Å, Si₂ at 1.8 Å, Si₂ at 2.9 Å"], "other_endings": [], "bonding": "shortest distance across 2.58 Å (Si–Se, the film's atom first); contacts within 1.17 times their covalent radii and 0.7 Å of both atoms' shortest: Si–Se 3.6 per nm² at 2.58–2.64 Å", "structure": {"cell_A": [[0.0, 6.966, 0.0], [-16.088, 0.0, 0.0], [0.0, 0.0, 50.4]], "symbols": "Se In In Se Se In In Se Se In In Se Se In In Se Se In In Se Se In In Se Se In In Se Se In In Se Se In In Se Se In In Se Se In In Se Se In In Se Se In In Se Se In In Se Se In In Se Se In In Se Se In In Se Se In In Se Se In In Se Se In In Se Se In In Se Se In In Se Se In In Se Se In In Se Si Si Ir Ir Ir Ir Si Si Si Si Ir Ir Ir Ir Si Si Si Si Ir Ir Ir Ir Si Si Si Si Ir Ir Ir Ir Si Si Si Si Ir Ir Ir Ir Si Si Si Si Ir Ir Ir Ir Si Si Si Si Ir Ir Ir Ir Si Si Si Si Ir Ir Ir Ir Si Si Si Si Ir Ir Ir Ir Si Si Si Si Ir Ir Ir Ir Si Si Si Si Ir Ir Ir Ir Si Si Si Si Ir Ir Ir Ir Si Si", "substrate_atoms": 96, "positions_from_the_learned_potential_A": [[-10.05, 3.49, 7.64], [-12.06, 2.33, 8.92], [-12.07, 2.32, 11.71], [-8.04, 0.0, 12.98], [-12.07, 2.32, 16.09], [-10.06, 1.16, 17.36], [-10.06, 1.16, 20.15], [-12.07, 2.32, 21.42], [-10.06, 1.16, 24.52], [-12.07, 0.0, 25.75], [-14.08, 3.37, 28.61], [-10.06, 1.18, 29.8], [-12.06, 0.01, 7.64], [-14.07, 5.81, 8.92], [-14.08, 5.81, 11.71], [-10.06, 3.48, 12.98], [-14.08, 5.81, 16.09], [-12.07, 4.64, 17.36], [-12.07, 4.64, 20.15], [-14.08, 5.81, 21.42], [-12.07, 4.64, 24.52], [-14.08, 3.49, 25.79], [-0.0, 0.03, 28.56], [-12.01, 4.66, 29.81], [-6.03, 3.49, 7.64], [-8.04, 2.33, 8.92], [-8.04, 2.32, 11.71], [-4.02, 0.0, 12.98], [-8.04, 2.32, 16.09], [-6.03, 1.16, 17.36], [-6.03, 1.16, 20.15], [-8.04, 2.32, 21.42], [-6.03, 1.16, 24.52], [-8.04, 0.01, 25.79], [-9.94, 3.52, 28.53], [-5.91, 1.13, 29.77], [-8.04, 0.01, 7.64], [-10.05, 5.81, 8.92], [-10.06, 5.81, 11.71], [-6.03, 3.48, 12.98], [-10.06, 5.81, 16.09], [-8.04, 4.64, 17.36], [-8.04, 4.64, 20.15], [-10.06, 5.81, 21.42], [-8.04, 4.64, 24.52], [-10.06, 3.49, 25.75], [-12.13, 0.04, 28.54], [-7.99, 4.59, 29.98], [-2.01, 3.49, 7.64], [-4.02, 2.33, 8.92], [-4.02, 2.32, 11.71], [-0.0, 0.0, 12.98], [-4.02, 2.32, 16.09], [-2.01, 1.16, 17.36], [-2.01, 1.16, 20.15], [-4.02, 2.32, 21.42], [-2.01, 1.16, 24.52], [-4.02, 6.96, 25.78], [-5.98, 3.51, 28.56], [-2.0, 1.04, 29.99], [-4.02, 0.01, 7.64], [-6.03, 5.81, 8.92], [-6.03, 5.81, 11.71], [-2.01, 3.48, 12.98], [-6.03, 5.81, 16.09], [-4.02, 4.64, 17.36], [-4.02, 4.64, 20.15], [-6.03, 5.81, 21.42], [-4.02, 4.64, 24.52], [-6.03, 3.49, 25.77], [-7.99, 6.85, 28.62], [-3.98, 4.53, 29.97], [-14.07, 3.49, 7.64], [-16.08, 2.33, 8.92], [-0.0, 2.32, 11.71], [-12.07, 0.0, 12.98], [-0.0, 2.32, 16.09], [-14.08, 1.16, 17.36], [-14.08, 1.16, 20.15], [0.0, 2.32, 21.42], [-14.08, 1.16, 24.52], [-0.01, 0.01, 25.77], [-2.09, 3.3, 28.58], [-14.09, 1.11, 29.98], [-16.08, 0.01, 7.64], [-2.01, 5.81, 8.92], [-2.01, 5.81, 11.71], [-14.08, 3.48, 12.98], [-2.01, 5.81, 16.09], [-16.09, 4.64, 17.36], [0.0, 4.64, 20.15], [-2.01, 5.81, 21.42], [-0.0, 4.64, 24.52], [-2.02, 3.48, 25.78], [-3.89, 6.8, 28.57], [-0.08, 4.62, 29.76], [-8.77, 6.32, 42.76], [-7.92, 2.84, 42.75], [-9.72, 4.28, 42.08], [-12.33, 0.8, 42.08], [-9.63, 1.37, 41.89], [-7.06, 4.85, 41.89], [-10.66, 6.3, 41.08], [-11.39, 2.81, 41.08], [-8.67, 4.7, 40.02], [-8.02, 1.21, 40.02], [-9.69, 2.71, 39.16], [-12.36, 6.2, 39.16], [-9.68, 6.65, 38.9], [-7.0, 3.16, 38.9], [-10.65, 4.65, 38.06], [-11.4, 1.16, 38.06], [-8.72, 3.06, 37.02], [-7.97, 6.54, 37.01], [-9.68, 1.06, 36.16], [-12.37, 4.55, 36.16], [-9.68, 4.99, 35.93], [-7.0, 1.52, 35.93], [-10.7, 3.02, 35.05], [-11.35, 6.5, 35.06], [-8.74, 1.41, 33.99], [-8.01, 4.89, 34.02], [-9.76, 6.33, 33.19], [-12.3, 2.85, 33.18], [-9.65, 3.43, 33.01], [-7.07, 6.91, 33.05], [-10.6, 1.39, 32.26], [-11.46, 4.87, 32.26], [-14.13, 6.32, 42.76], [-13.28, 2.84, 42.75], [-15.09, 4.28, 42.08], [-1.6, 0.8, 42.08], [-14.99, 1.37, 41.89], [-12.42, 4.85, 41.89], [-16.03, 6.3, 41.08], [-0.66, 2.81, 41.08], [-14.04, 4.7, 40.02], [-13.38, 1.21, 40.02], [-15.05, 2.71, 39.16], [-1.64, 6.2, 39.16], [-15.05, 6.65, 38.9], [-12.37, 3.16, 38.9], [-16.02, 4.65, 38.06], [-0.67, 1.16, 38.06], [-14.08, 3.06, 37.01], [-13.34, 6.54, 37.02], [-15.05, 1.06, 36.17], [-1.65, 4.54, 36.11], [-15.05, 5.0, 35.93], [-12.37, 1.51, 35.93], [-16.06, 3.01, 35.08], [-0.66, 6.5, 35.02], [-14.04, 1.41, 34.02], [-13.32, 4.9, 33.99], [-15.09, 6.34, 33.21], [-1.57, 2.88, 33.2], [-14.98, 3.43, 33.05], [-12.4, 6.92, 33.01], [-15.93, 1.4, 32.38], [-0.65, 4.86, 32.24], [-3.41, 6.32, 42.76], [-2.56, 2.84, 42.75], [-4.36, 4.28, 42.08], [-6.97, 0.8, 42.08], [-4.27, 1.37, 41.89], [-1.7, 4.85, 41.89], [-5.3, 6.3, 41.08], [-6.03, 2.81, 41.08], [-3.31, 4.7, 40.02], [-2.65, 1.21, 40.02], [-4.33, 2.71, 39.16], [-7.0, 6.2, 39.16], [-4.32, 6.65, 38.9], [-1.64, 3.16, 38.9], [-5.29, 4.65, 38.06], [-6.03, 1.16, 38.06], [-3.36, 3.05, 37.01], [-2.61, 6.53, 37.01], [-4.31, 1.06, 36.12], [-7.0, 4.54, 36.17], [-4.32, 4.99, 35.92], [-1.64, 1.5, 35.92], [-5.31, 3.01, 35.02], [-6.0, 6.5, 35.08], [-3.33, 1.43, 33.95], [-2.64, 4.92, 33.94], [-4.4, 6.37, 33.2], [-6.96, 2.85, 33.21], [-4.29, 3.42, 32.92], [-1.67, 6.9, 32.9], [-5.32, 1.38, 32.25], [-6.12, 4.89, 32.38]], "relaxed_positions_A": [[-10.05, 3.49, 7.64], [-12.06, 2.33, 8.92], [-12.07, 2.32, 11.71], [-8.04, 0.0, 12.98], [-12.07, 2.32, 16.09], [-10.06, 1.16, 17.36], [-10.06, 1.16, 20.15], [-12.07, 2.32, 21.42], [-10.06, 1.16, 24.52], [-12.07, 0.0, 25.77], [-14.08, 3.36, 28.61], [-10.07, 1.18, 29.8], [-12.06, 0.01, 7.64], [-14.07, 5.81, 8.92], [-14.08, 5.81, 11.71], [-10.06, 3.48, 12.98], [-14.08, 5.81, 16.09], [-12.07, 4.64, 17.36], [-12.07, 4.64, 20.15], [-14.08, 5.81, 21.42], [-12.07, 4.64, 24.52], [-14.08, 3.48, 25.79], [-0.02, 0.04, 28.58], [-12.03, 4.66, 29.8], [-6.03, 3.49, 7.64], [-8.04, 2.33, 8.92], [-8.04, 2.32, 11.71], [-4.02, 0.0, 12.98], [-8.04, 2.32, 16.09], [-6.03, 1.16, 17.36], [-6.03, 1.16, 20.15], [-8.04, 2.32, 21.42], [-6.03, 1.16, 24.52], [-8.04, -0.0, 25.8], [-9.97, 3.53, 28.55], [-5.95, 1.14, 29.76], [-8.04, 0.01, 7.64], [-10.05, 5.81, 8.92], [-10.06, 5.81, 11.71], [-6.03, 3.48, 12.98], [-10.06, 5.81, 16.09], [-8.04, 4.64, 17.36], [-8.04, 4.64, 20.15], [-10.06, 5.81, 21.42], [-8.04, 4.64, 24.52], [-10.05, 3.49, 25.77], [-12.14, 0.04, 28.55], [-8.01, 4.59, 29.99], [-2.01, 3.49, 7.64], [-4.02, 2.33, 8.92], [-4.02, 2.32, 11.71], [0.0, 0.0, 12.98], [-4.02, 2.32, 16.09], [-2.01, 1.16, 17.36], [-2.01, 1.16, 20.15], [-4.02, 2.32, 21.42], [-2.01, 1.16, 24.52], [-4.02, 6.96, 25.79], [-6.0, 3.52, 28.58], [-2.02, 1.08, 29.96], [-4.02, 0.01, 7.64], [-6.03, 5.81, 8.92], [-6.03, 5.81, 11.71], [-2.01, 3.48, 12.98], [-6.03, 5.81, 16.09], [-4.02, 4.64, 17.36], [-4.02, 4.64, 20.15], [-6.03, 5.81, 21.42], [-4.02, 4.64, 24.52], [-6.03, 3.49, 25.78], [-8.02, 6.84, 28.61], [-3.99, 4.56, 29.95], [-14.07, 3.49, 7.64], [-16.08, 2.33, 8.92], [0.0, 2.32, 11.71], [-12.07, 0.0, 12.98], [0.0, 2.32, 16.09], [-14.08, 1.16, 17.36], [-14.08, 1.16, 20.15], [0.0, 2.32, 21.42], [-14.08, 1.16, 24.52], [-0.0, 0.01, 25.78], [-2.09, 3.35, 28.57], [-14.1, 1.11, 29.98], [-16.08, 0.01, 7.64], [-2.01, 5.81, 8.92], [-2.01, 5.81, 11.71], [-14.08, 3.48, 12.98], [-2.01, 5.81, 16.09], [-16.09, 4.64, 17.36], [0.0, 4.64, 20.15], [-2.01, 5.81, 21.42], [0.0, 4.64, 24.52], [-2.01, 3.48, 25.79], [-3.92, 6.84, 28.57], [-0.06, 4.62, 29.76], [-8.77, 6.36, 42.77], [-7.92, 2.88, 42.77], [-9.73, 4.32, 42.09], [-12.33, 0.84, 42.09], [-9.63, 1.41, 41.9], [-7.06, 4.9, 41.9], [-10.67, 6.34, 41.09], [-11.39, 2.86, 41.09], [-8.68, 4.74, 40.03], [-8.02, 1.26, 40.03], [-9.69, 2.76, 39.17], [-12.37, 6.24, 39.17], [-9.69, 6.69, 38.92], [-7.01, 3.21, 38.91], [-10.66, 4.69, 38.07], [-11.4, 1.21, 38.07], [-8.72, 3.09, 37.04], [-7.96, 6.58, 37.04], [-9.71, 1.08, 36.17], [-12.35, 4.56, 36.17], [-9.68, 5.03, 35.94], [-7.02, 1.55, 35.94], [-10.68, 3.04, 35.05], [-11.37, 6.52, 35.05], [-8.73, 1.4, 33.99], [-8.02, 4.89, 34.01], [-9.74, 6.32, 33.18], [-12.32, 2.83, 33.18], [-9.64, 3.41, 32.98], [-7.07, 6.91, 33.03], [-10.61, 1.37, 32.31], [-11.45, 4.86, 32.32], [-14.14, 6.36, 42.77], [-13.28, 2.88, 42.77], [-15.09, 4.32, 42.09], [-1.61, 0.84, 42.09], [-15.0, 1.41, 41.9], [-12.43, 4.9, 41.9], [-16.03, 6.34, 41.09], [-0.67, 2.86, 41.09], [-14.04, 4.74, 40.03], [-13.38, 1.26, 40.03], [-15.05, 2.76, 39.17], [-1.64, 6.24, 39.17], [-15.05, 6.69, 38.92], [-12.37, 3.21, 38.91], [-16.02, 4.69, 38.07], [-0.67, 1.21, 38.07], [-14.09, 3.09, 37.04], [-13.34, 6.57, 37.04], [-15.06, 1.07, 36.16], [-1.64, 4.55, 36.12], [-15.04, 5.04, 35.94], [-12.38, 1.55, 35.94], [-16.04, 3.03, 35.09], [-0.69, 6.52, 35.03], [-14.04, 1.41, 34.01], [-13.33, 4.89, 33.99], [-15.1, 6.33, 33.25], [-1.59, 2.87, 33.23], [-14.99, 3.43, 33.03], [-12.42, 6.9, 32.98], [-15.96, 1.39, 32.42], [-0.69, 4.85, 32.3], [-3.41, 6.36, 42.77], [-2.56, 2.88, 42.77], [-4.37, 4.32, 42.09], [-6.97, 0.84, 42.09], [-4.27, 1.41, 41.9], [-1.7, 4.9, 41.9], [-5.31, 6.34, 41.09], [-6.03, 2.86, 41.09], [-3.31, 4.74, 40.03], [-2.66, 1.26, 40.03], [-4.33, 2.76, 39.17], [-7.0, 6.24, 39.17], [-4.33, 6.69, 38.92], [-1.64, 3.21, 38.91], [-5.3, 4.69, 38.07], [-6.04, 1.21, 38.07], [-3.37, 3.08, 37.03], [-2.59, 6.56, 37.03], [-4.33, 1.06, 36.13], [-7.0, 4.55, 36.16], [-4.32, 5.03, 35.94], [-1.65, 1.55, 35.94], [-5.28, 3.04, 35.04], [-6.02, 6.52, 35.09], [-3.32, 1.42, 33.97], [-2.64, 4.9, 33.96], [-4.38, 6.35, 33.23], [-6.96, 2.85, 33.25], [-4.28, 3.4, 32.89], [-1.7, 6.89, 32.89], [-5.28, 1.37, 32.31], [-6.1, 4.88, 32.43]], "largest_force_eV_per_A": 0.03}, "notes_on_the_results": {"warnings": ["The Fermi level has reached r²SCAN's own conduction band, whose carriers hold it back, so the barriers are less sure. The edges are read just behind the relaxed atoms.", "A negative barrier's size isn't reliable, since the edges were corrected after the charge had settled, and the k-mesh misses the band's extremum. It means that there is little or no barrier, and that the other is about the gap."]}, "run_times": ["structure search with the learned potential PET-MAD and D3 (192 atoms): 258 s on 16 vCPUs (AMD EPYC).", "r²SCAN+rVV10 potentials and edges of a bulk crystal in our DFT code (4 atoms): 8 s on 16 vCPUs (Intel Xeon).", "HSE06 band edges of a bulk crystal in our DFT code (4 atoms): 13 s on 16 vCPUs (AMD EPYC).", "r²SCAN+rVV10 relaxation of a slab in our DFT code, 3 runs (96 to 192 atoms): 62 to 780 s each on 16 vCPUs (AMD EPYC).", "r²SCAN+rVV10 single point of a slab in our DFT code (192 atoms): 308 s on 60 vCPUs (AMD EPYC).", "r²SCAN+rVV10 single point of a slab in our DFT code, 2 runs (96 atoms): 97 to 241 s each on 16 vCPUs (AMD EPYC, Intel Xeon)."]}